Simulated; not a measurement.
{"material": "amorphous Si₆₉Sr₁₈Y₁₃ oxynitride with 5% N", "family": "silicate, aluminate and oxynitride glasses", "design": {"Al": 0, "Mg": 0, "Sr": 18, "La": 0, "Y": 13, "Sc": 0, "Ta": 0, "Ti": 0, "nitrogen": 5}, "nominal_atomic_percent": {"Si": 25.44, "Sr": 6.64, "Y": 4.79, "O": 59.97, "N": 3.16}, "method": "One small cell of this glass, which a learned potential quenched from the melt. r²SCAN in the DFT code relaxed the atoms without spin, in a cell whose volume the potential had set, and HSE06 was run on the result. A gap lies between a cell's highest filled and lowest empty levels at Γ, so tail and defect states count. The formation energy is from the elements' crystals and O₂ and N₂ molecules, with no correction. The quench is many orders of magnitude faster than any real melt's, and the glass has no hydrogen or pores, so a deposited film may be denser or lighter. This composition may crystallise, unmix or lose nitrogen when it is really melted.", "check_against_measurements": "None of these values has been checked against measurements.", "atoms_in_the_cell": {"N": 3, "O": 48, "Si": 21, "Sr": 6, "Y": 3}, "shows_crystalline_order": false, "formation_energy_ev_per_atom": -2.96, "r2scan_gap_ev": 4.249, "hse06_gap_ev": 5.191, "relaxation": {"converged": true, "steps": 18, "energy_change_ev": -0.163, "largest_force_left_ev_per_angstrom": 0.052}, "structure_from_the_learned_potential": {"cubic_cell_side_angstrom": 10.551, "positions_angstrom": {"N": [[4.617, 8.511, 2.024], [2.868, 5.827, 8.754], [3.17, 8.392, 4.326]], "O": [[4.035, 0.332, 3.505], [2.907, 2.715, 1.986], [3.589, 5.146, 0.766], [0.66, 2.602, 9.312], [5.321, 5.499, 2.777], [0.233, 3.116, 1.286], [1.41, 2.918, 4.859], [3.319, 9.467, 6.937], [6.523, 9.111, 10.476], [0.649, 7.833, 9.069], [9.871, 5.759, 4.932], [1.634, 1.014, 0.48], [2.737, 9.256, 9.622], [6.927, 7.14, 1.313], [9.515, 7.916, 3.351], [9.518, 8.735, 7.211], [0.76, 1.284, 2.941], [10.295, 3.773, 6.836], [4.002, 2.715, 5.004], [3.841, 6.89, 6.472], [5.656, 2.495, 2.971], [4.879, 7.128, 10.181], [7.972, 5.102, 6.732], [9.333, 2.415, 4.488], [8.758, 2.155, 10.481], [5.839, 9.204, 4.385], [2.298, 7.213, 0.505], [5.023, 10.234, 8.643], [7.748, 0.082, 3.157], [7.562, 0.35, 8.987], [6.04, 1.146, 5.037], [7.812, 10.097, 5.876], [7.878, 5.774, 3.361], [2.785, 4.395, 6.624], [2.815, 5.023, 4.089], [1.349, 7.955, 6.353], [6.104, 2.045, 0.033], [9.789, 4.633, 9.796], [7.005, 8.537, 7.868], [0.539, 9.05, 0.951], [5.248, 4.934, 7.648], [2.73, 1.036, 8.568], [0.373, 0.491, 5.35], [10.264, 6.226, 7.417], [7.378, 2.845, 8.309], [7.933, 7.51, 5.443], [0.236, 0.085, 8.841], [7.03, 4.498, 1.127]], "Si": [[6.485, 9.677, 8.945], [7.327, 1.9, 9.585], [3.427, 10.108, 8.415], [3.422, 6.311, 10.223], [8.813, 6.792, 4.232], [2.722, 3.787, 5.065], [0.234, 7.779, 7.526], [8.029, 8.636, 6.575], [6.782, 5.714, 2.168], [5.608, 8.042, 0.804], [3.802, 5.538, 7.388], [4.428, 9.244, 3.532], [0.27, 1.828, 4.475], [9.513, 5.088, 6.382], [1.466, 8.476, 10.345], [2.968, 8.173, 5.992], [6.936, 10.395, 4.508], [10.041, 3.181, 10.387], [1.489, 2.079, 1.698], [4.805, 1.662, 4.033], [1.321, 1.044, 9.436]], "Sr": [[0.892, 9.386, 3.629], [8.713, 9.122, 1.415], [6.391, 3.474, 6.173], [9.466, 1.159, 7.154], [7.256, 5.279, 9.064], [8.088, 2.479, 2.478]], "Y": [[4.844, 3.429, 1.233], [1.043, 4.628, 8.34], [3.395, 6.486, 2.729]]}}, "structure_relaxed_by_dft": {"cubic_cell_side_angstrom": 10.551, "positions_angstrom": {"N": [[4.573, 8.58, 2.027], [3.012, 5.605, 8.892], [3.217, 8.421, 4.386]], "O": [[4.046, 0.38, 3.58], [2.757, 2.748, 1.81], [3.893, 5.286, 0.951], [0.557, 2.53, 9.284], [5.412, 5.68, 3.218], [0.07, 3.046, 1.246], [1.501, 2.798, 4.896], [3.374, 9.48, 6.999], [6.585, 9.09, 10.476], [0.629, 7.811, 9.107], [9.903, 5.799, 4.954], [1.454, 0.932, 0.465], [2.677, 9.236, 9.656], [6.849, 7.153, 1.416], [9.499, 7.931, 3.382], [9.442, 8.55, 7.205], [0.717, 1.275, 2.935], [10.37, 3.755, 6.808], [4.106, 2.791, 4.981], [3.726, 6.869, 6.569], [5.63, 2.474, 2.864], [4.865, 7.245, 10.157], [8.114, 5.208, 6.827], [9.369, 2.509, 4.47], [8.606, 2.209, 10.405], [5.889, 9.272, 4.337], [2.3, 7.126, 0.512], [4.976, 10.238, 8.786], [7.843, 0.123, 3.112], [7.503, 0.358, 8.92], [6.179, 1.23, 4.971], [7.893, 10.058, 5.807], [7.986, 5.7, 3.312], [2.821, 4.34, 6.667], [2.723, 5.001, 4.134], [1.348, 8.1, 6.385], [5.965, 2.202, 10.243], [9.746, 4.614, 9.757], [6.918, 8.586, 7.796], [0.554, 8.954, 1.01], [5.328, 4.964, 7.528], [2.66, 1.008, 8.62], [0.311, 0.487, 5.332], [10.514, 6.167, 7.399], [7.489, 2.805, 8.077], [7.838, 7.461, 5.388], [0.15, 0.026, 8.774], [6.812, 4.522, 1.228]], "Si": [[6.456, 9.668, 8.947], [7.266, 1.933, 9.386], [3.397, 10.101, 8.486], [3.512, 6.294, 10.306], [8.82, 6.775, 4.23], [2.748, 3.757, 5.1], [0.26, 7.769, 7.543], [7.979, 8.588, 6.524], [6.708, 5.737, 2.292], [5.589, 8.087, 0.828], [3.834, 5.484, 7.429], [4.44, 9.294, 3.55], [0.273, 1.831, 4.467], [9.633, 5.117, 6.406], [1.467, 8.394, 10.396], [2.977, 8.208, 6.052], [7.019, 10.43, 4.456], [9.942, 3.152, 10.324], [1.362, 2.042, 1.646], [4.875, 1.696, 4.04], [1.213, 0.969, 9.416]], "Sr": [[0.885, 9.38, 3.701], [8.737, 9.062, 1.422], [6.521, 3.724, 5.933], [9.432, 1.235, 7.097], [7.255, 5.185, 9.067], [8.119, 2.542, 2.468]], "Y": [[4.756, 3.302, 1.107], [1.099, 4.526, 8.379], [3.474, 6.481, 2.878]]}}, "run_times": ["a learned potential's quench at 7 K/ps in LAMMPS, 4 melts to a run, 4 runs (399 to 401 atoms): 3,774 to 4,177 s each on 4 vCPUs (AMD EPYC).", "a learned potential's quench of 6 small cells in LAMMPS (79 atoms): 237 s on 4 vCPUs (AMD EPYC).", "r²SCAN relaxation, 6 runs (79 to 81 atoms): 29 to 76 s each on 16 vCPUs (AMD EPYC).", "r²SCAN single point, 6 runs (79 to 81 atoms): 6 to 17 s each on 16 vCPUs (AMD EPYC, Intel Xeon).", "HSE06 single point, 6 runs (79 to 81 atoms): 12 to 36 s each on 16 vCPUs (AMD EPYC, Intel Xeon)."]}